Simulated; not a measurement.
{"formula": "V9Ir", "space_group": "C2/m", "property": "Bader charges", "method": {"name": "r²SCAN, with Bader's analysis of the density", "program": "our DFT code", "known_error": "In our tests on over 100 crystals, our DFT code's and VASP's mean charges of an element differed by 0.01 e in the median, and by about 0.3 e at most, in perchlorates, where our DFT code's match a calculation with all the electrons."}, "notes": ["Sites are numbered by element in the order of the structure's list, and are given only where an element's atoms differ by 0.05 e or more.", "A Bader charge is not an oxidation state: in a salt it's usually smaller, and in an alloy it also counts how the atoms share the space.", "Our own script averages the atoms' charges, and gives any maximum of the density on a bond between two like atoms of a non-metal or metalloid to those atoms.", "Electrons between the atoms, as in an electride, count as an atom's unless the density has a maximum there.", "The values leave out spin–orbit coupling."], "values": {"mean_charges_e": {"V": 0.26, "Ir": -2.32}, "charges_of_unlike_sites_e": {"V1": 0.42, "V2": 0.11, "V3": 0.25, "V4": 0.39, "V5": 0.2}, "mean_basin_volumes_Å3": {"V": 12.2, "Ir": 22.5}}, "structure": {"cell": {"a": 12.595, "b": 4.237, "c": 5.163, "beta": 106.27}, "sites": [["V", "2a", 0, 0, 0], ["V", "4i", 0.2029, 0, 0.3009], ["V", "4i", 0.2028, 0, 0.8027], ["V", "4i", 0.3981, 0, 0.6019], ["V", "4i", 0.4003, 0, 0.0942], ["Ir", "2c", 0, 0, 0.5]], "relaxed_in": "r²SCAN", "starting_structure": "a guess, made by putting other elements into another crystal's structure, and relaxing or resizing it with learned potentials"}, "ground_state": {"method": "r²SCAN", "program": "our DFT code", "energy_above_hull_meV_per_atom": 0, "magnetic_order": "none"}, "run_times": {"this_property": ["Our DFT code, r²SCAN single point with Bader charges (10 atoms, 768 k-points): 22 s on 16 vCPUs (AMD EPYC)."]}}